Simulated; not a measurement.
{"formula": "CaPtAgAl5", "space_group": "Imm2", "property": "Bader charges", "method": {"name": "r²SCAN, with Bader's analysis of the density", "program": "our DFT code", "known_error": "In our tests on over 100 crystals, our DFT code's and VASP's mean charges of an element differed by 0.01 e in the median, and by about 0.3 e at most, in perchlorates, where our DFT code's match a calculation with all the electrons."}, "notes": ["Sites are numbered by element in the order of the structure's list, and are given only where an element's atoms differ by 0.05 e or more.", "A Bader charge is not an oxidation state: in a salt it's usually smaller, and in an alloy it also counts how the atoms share the space.", "Our own script averages the atoms' charges, and gives any maximum of the density on a bond between two like atoms of a non-metal or metalloid to those atoms.", "Electrons between the atoms, as in an electride, count as an atom's unless the density has a maximum there.", "The values leave out spin–orbit coupling."], "structure": {"cell": {"a": 4.041, "b": 7.476, "c": 9.853}, "sites": [["Ca", "2a", 0, 0, 0], ["Pt", "2b", 0, 0.5, 0.2503], ["Ag", "2b", 0, 0.5, 0.7497], ["Al", "2b", 0, 0.5, 1.0036], ["Al", "4d", 0, 0.1948, 0.3602], ["Al", "4d", 0, 0.1812, 0.6565]], "relaxed_in": "r²SCAN", "starting_structure": "a guess, made by putting other elements into a known structure and scaling its cell"}, "values": {"mean_charges_e": {"Ca": 1.42, "Pt": -4.25, "Ag": -2.58, "Al": 1.08}, "charges_of_unlike_sites_e": {"Al1": 1.06, "Al2": 0.9, "Al3": 1.28}, "mean_basin_volumes_Å3": {"Ca": 14.5, "Pt": 38.9, "Ag": 31.8, "Al": 12.7}}, "ground_state": {"method": "r²SCAN", "program": "our DFT code", "energy_above_hull_meV_per_atom": 57, "magnetic_order": "none"}, "run_times": {"this_property": ["Our DFT code, r²SCAN single point with Bader charges (8 atoms, 576 k-points): 26 s on 4 vCPUs (AMD EPYC)."]}}